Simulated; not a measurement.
{"series": "Adsorption of the compounds MF4 on bare C54-TiSi₂(001)", "what_changes": "the central atom M", "about": "These values are gathered from the members' own records, and the series may have further members that aren't given here. A pair of members is compared in the methods that have both. The methods disagree on it if two put it in opposite orders, each by more than any stated margin, and it's otherwise too close to tell if one is within that margin. Signs are counted likewise. A percentage is null where the mean size is within the margin. Agreement between methods doesn't show that they're right.", "quantities": [{"quantity": "adsorption energy, in eV", "methods_and_checks": ["Plane-wave PAW DFT, with one adsorbate in a periodic slab's cell. A learned potential proposed the poses, r²SCAN+rVV10 relaxed the best, and the other functionals took its lowest structure, which they relaxed again on metals and left as it was elsewhere, so another form may be lower in them. Each value is for the lowest structure found in which the adsorbate stays whole, counted from the clean slab and the free adsorbate, and is negative for binding. A member that reacted in every start, or in effect in its lowest structure, is missing. Reactions weren't searched for and no barrier was calculated, so a member with no remark on a lower product may be only metastable too. Members can also differ in their cell, as each one's coverage shows, and unlike surfaces in their slab's thickness and in how fully they're ended."], "members": [{"member": "CF4", "note": "0.6 per nm²; F bonded to the surface's Ti at 2.42 Å; counted from a metastable form of the clean slab; its class is unchecked against measurements", "r²SCAN+rVV10": -0.31, "rev-vdW-DF2": -0.23, "optB88-vdW": -0.3}, {"member": "SiF4", "note": "0.6 per nm²; F bonded to the surface's Ti at 2.02 Å, with 2 Si–Si and 2 Si–Ti bonds of the slab opened; counted from a metastable form of the clean slab; its class is unchecked against measurements", "r²SCAN+rVV10": -1.41, "rev-vdW-DF2": -1.26, "optB88-vdW": -1.53}, {"member": "TiF4", "note": "0.6 per nm²; F bonded to the surface's Ti at 1.96 Å; counted from a metastable form of the clean slab; its class is unchecked against measurements", "r²SCAN+rVV10": -2.75, "rev-vdW-DF2": -2.45, "optB88-vdW": -2.59}], "agreement": {"margin": 0.05, "all methods": {"on_each_member's_sign": {"agree": 3, "disagree": 0}, "on_each_pair's_order": {"agree": 3, "disagree": 0}}, "rev-vdW-DF2 against r²SCAN+rVV10": {"on_each_member's_sign": {"agree": 3, "disagree": 0}, "on_each_pair's_order": {"agree": 3, "disagree": 0}, "mean_difference": 0.177, "mean_absolute_difference_as_percent_of_the_mean_size": 11.9, "mean_absolute_difference_in_changes_between_members_as_percent_of_their_mean_size": 9.0}, "optB88-vdW against r²SCAN+rVV10": {"on_each_member's_sign": {"agree": 3, "disagree": 0}, "on_each_pair's_order": {"agree": 3, "disagree": 0}, "mean_difference": 0.0167, "mean_absolute_difference_as_percent_of_the_mean_size": 6.5, "mean_absolute_difference_in_changes_between_members_as_percent_of_their_mean_size": 11.5}}}]}